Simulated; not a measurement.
{"material": "P-3m1 SrMg₂Bi₂(10-11) on I-42d SiO₂(101)", "family": "junctions of semiconductors and insulators", "design": {"substrate": "SiO2 I-42d", "film": "SrMg2Bi2", "fit": 1}, "method": "One abrupt interface between two stoichiometric slabs in vacuum, at 0 K, with the film strained to the substrate. Indices are on the axes of each space group's standard setting. Each crystal was relaxed beforehand in r²SCAN+rVV10 in VASP. The learned potential PET-MAD ranked its faces and endings, and with D3 chose the arrangement, and but for magnetic metals and some other magnets set the film's thinning and inner displacements and each slab's far face, which DFT holds as they are. r²SCAN+rVV10 in our DFT code (PAW, 480 eV, dipole correction) relaxed up to 6 Å on each side of the interface, and the same atoms of each slab alone, for up to three pairs of endings. The values are those of the pair with the highest work of separation less the cost of its two cuts, which is the potential's less what the bare slabs gain in DFT. That pair's bare substrate is then looked up in a table, made once beforehand, of the slabs that this library's calculations relaxed for the same cut of that face. The lowest in the same cell and on the same k-mesh is taken, unless one on another mesh, or in a smaller cell that tiles this one, is clearly lower. Any with more paired anions is passed over. The table's slab is run as it stands, in this cell and on this k-mesh, and here it's 1.18 J/m² lower than the search's own. So the work of separation, the substrate's bare levels and the dipole are that slab's. The bare film is the search's own, and may not be its lowest. The film is then joined to that slab again, as it is wherever under 0.5 J/m² of work is left. On that build the new cell ends 0.20 J/m² above the first, so the first is reported, with none of its values from that build. The field that carries the joined cell's band edges to the interface is still fitted with the search's own slab. Band edges are those of the unstrained bulk crystals in HSE06, plus any spin–orbit shift, lined up by the atoms' potentials in each slab's middle, and followed to the interface along any field there. The spin–orbit shifts of SrMg₂Bi₂ are HSE06's own, on that build. They're how far the whole zone's edges move, against the mean potential, when the coupling is turned on.", "check_against_measurements": {"summary": "The valence offsets were compared with published measurements on 103 pairs, whatever face was measured, and the conduction offsets on 40, many of them derived from measured gaps. They were 0.91 and 0.93 eV off (root mean square). Half of the valence offsets were within 0.38 eV, but 19 missed by over 1 eV, and the worst by 3.9 eV. Sorted afterwards, those with a face that is said to be made neutral by a partly filled plane, or with a warning of a field, did no better than predicting no change, and those with a gap of over 6 eV were about 1.2 eV off. The work and the dipole are unchecked. About a fifth of the library was added after this comparison: most of its magnets, ordered alloys and semimetals, every crystal of over 24 atoms, and those with Pr, Nd or a noble gas.", "properties": {"valence offset": {"bar": "missed, with a mean error in a change of 0.92 eV, against a bar of 0.35 and 1.76 for predicting no change", "least_change_taken_as_resolved": "0.95 eV"}, "conduction offset": {"bar": "missed, with a mean error in a change of 0.70 eV, against a bar of 0.35 and 1.42 for predicting no change", "least_change_taken_as_resolved": "0.95 eV"}}}, "known_limit": "Our DFT code often warns that a k-mesh, which is shifted off Γ, lacks the crystal's symmetry. For 107 bulk crystals with that warning, the HSE06 gaps were within 0.1 eV of VASP's. Its effect on the slabs is untested.", "warnings": ["Nothing tests how far the two crystals would react in time, or whether this interface could be grown. Other faces, endings or oxygen contents can give very different values."], "caution": "Some of these results are doubtful; see the notes after them.", "substrate": {"formula": "SiO2", "space_group": "I-42d", "lattice_lengths_A": [4.886, 4.886, 7.298], "face": "(101)", "cells_in_the_ending": 2, "outer_planes_before_relaxing": "O, Si₂O₂ at 1.6 Å, O₂ at 2.0 Å, Si₂O₂ at 2.5 Å", "on_the_relaxed_bare_face": "each element's outermost atom lies at a depth of 0.0 Å for O and 1.2 Å for Si", "hse06_gap_eV": 7.83, "r2scan_rvv10_gap_without_spin_orbit_coupling_eV": 6.53, "spin_orbit_coupling_included": false, "bare_ionisation_energy_eV": 10.0, "bare_electron_affinity_eV": 2.17}, "film": {"formula": "SrMg2Bi2", "space_group": "P-3m1", "lattice_lengths_A": [4.796, 4.796, 7.939], "face": "(10-11)", "cells_in_the_ending": 1, "outer_planes_before_relaxing": "Mg, SrBi at 0.9 Å, Bi at 1.4 Å, Mg at 2.1 Å", "on_the_relaxed_bare_face": "each element's outermost atom lies at a depth of 0.0 Å for Mg, 0.3 Å for Bi and 0.7 Å for Sr", "note": "The lattice lengths are the unstrained crystal's, and the bare levels the strained film's.", "hse06_gap_eV": 0.48, "r2scan_rvv10_gap_without_spin_orbit_coupling_eV": 1.14, "spin_orbit_coupling_included": true, "bare_ionisation_energy_eV": 3.31, "bare_electron_affinity_eV": 2.83}, "fit": "2 cells of SrMg₂Bi₂(10-11) on 4 of SiO₂(101), with [1-210] along [010], in 85.8 Å² and 180 atoms; the film is strained by +1.9% and −2.0% in the plane and +0.1% along its normal", "values": {"valence_offset_eV": 6.09, "conduction_offset_eV": -1.26, "work_of_separation_J_per_m2": 0.47, "shortest_distance_across_A": 1.96, "interface_dipole_eV": -0.6, "alignment": "straddling (type I), with the lower conduction edge in SrMg₂Bi₂ and the higher valence edge in SrMg₂Bi₂"}, "standard_errors": {}, "definitions": {"valence_offset_eV": "The film's valence edge less the substrate's.", "conduction_offset_eV": "The film's conduction edge less the substrate's.", "work_of_separation_J_per_m2": "The energy to part the interface into two relaxed slabs, with the film still strained.", "shortest_distance_across_A": "The shortest distance between an atom of the substrate and one of the film.", "interface_dipole_eV": "How far joining raises the film's levels against the substrate's, from where a common vacuum level puts them."}, "search": ["the learned potential PET-MAD, with D3's dispersion, relaxed 32 placings of 2 pairs of endings, and has a work of separation of 1.75 J/m² for this one, against its own bare slabs", "SiO₂(101) is made neutral by a partly filled outer plane, and ends, before relaxing and in 2 cells of its face, in O, Si₂O₂ at 1.6 Å, O₂ at 2.0 Å, Si₂O₂ at 2.5 Å", "SrMg₂Bi₂ ends, before relaxing and in one cell of its face, in Mg, SrBi at 0.9 Å, Bi at 1.4 Å, Mg at 2.1 Å"], "other_endings": ["with SiO₂ ending in O, O at 0.4 Å, Si₂O at 0.9 Å, O₂ at 2.5 Å, the search's own cells rank 0.06 J/m² behind in the same DFT, and that pair was taken no further"], "bonding": "shortest distance across 1.96 Å (Mg–O, the film's atom first); contacts within 1.17 times their covalent radii and 0.7 Å of both atoms' shortest: Mg–O 3.5 per nm² at 1.96–2.22 Å, Sr–O 5.8 per nm² at 2.60–2.98 Å, Bi–Si 2.3 per nm² at 2.62–2.63 Å", "structure": {"cell_A": [[4.886, 0.0, 0.0], [0.0, 17.565, 0.0], [0.0, 0.0, 56.0]], "symbols": "O Si Si O O O O O O Si Si O O Si Si O O O O O O Si Si O O Si Si O O O O O O Si Si O O Si Si O O O O O O Si Si O O Si Si O O O O O O Si Si O O Si Si O O O O O O Si Si O O Si Si O O O O O O Si Si O O Si Si O O O O O O Si Si O O Si Si O O O O O O Si Si O O Si Si O O O O O O Si Si O Mg Bi Sr Bi Mg Mg Bi Sr Bi Mg Mg Bi Sr Bi Mg Mg Bi Sr Bi Mg Mg Bi Sr Bi Mg Mg Bi Sr Bi Mg Mg Bi Sr Bi Mg Mg Bi Sr Bi Mg Mg Bi Sr Bi Mg Mg Bi Sr Bi Mg Mg Bi Sr Bi Mg Mg Bi Sr Bi Mg", "substrate_atoms": 120, "positions_from_the_learned_potential_A": [[2.98, 2.51, 7.35], [4.62, 6.59, 9.4], [2.4, 2.22, 8.74], [3.55, 5.54, 8.95], [1.16, 1.14, 8.92], [1.74, 3.58, 9.53], [4.25, 8.09, 9.44], [1.18, 6.15, 9.77], [3.54, 1.76, 9.89], [2.33, 4.97, 9.91], [4.84, 0.84, 9.9], [2.95, 5.14, 11.39], [0.5, 0.66, 11.41], [0.0, 0.63, 12.94], [2.44, 5.02, 12.94], [3.66, 8.36, 13.01], [1.22, 3.97, 13.01], [1.92, 6.46, 13.45], [4.36, 2.07, 13.45], [1.22, 0.16, 13.89], [3.66, 4.56, 13.89], [2.44, 7.9, 13.96], [4.89, 3.5, 13.96], [2.97, 7.82, 15.48], [0.53, 3.43, 15.48], [0.0, 3.35, 17.0], [2.44, 7.74, 17.0], [3.66, 2.3, 17.07], [1.22, 6.69, 17.07], [1.92, 0.39, 17.51], [4.36, 4.78, 17.51], [1.22, 2.88, 17.95], [3.66, 7.27, 17.95], [2.44, 1.83, 18.02], [4.89, 6.22, 18.02], [2.97, 1.75, 19.54], [0.53, 6.14, 19.54], [0.0, 6.06, 21.06], [2.44, 1.67, 21.06], [3.66, 5.01, 21.13], [1.22, 0.62, 21.13], [1.92, 3.11, 21.57], [4.36, 7.5, 21.57], [1.21, 5.6, 22.02], [3.66, 1.21, 22.04], [2.43, 4.56, 22.02], [4.88, 0.16, 22.08], [2.98, 4.56, 23.55], [0.46, 0.07, 23.64], [0.2, 0.02, 25.23], [2.15, 4.44, 24.91], [3.51, 7.83, 25.38], [0.78, 3.6, 24.56], [1.77, 5.87, 25.55], [4.55, 1.47, 25.8], [1.07, 8.33, 26.23], [3.18, 3.6, 25.88], [2.31, 7.21, 26.32], [4.73, 3.1, 25.79], [0.65, 3.54, 27.09], [2.98, 11.3, 7.35], [4.62, 15.37, 9.4], [2.4, 11.0, 8.74], [3.55, 14.32, 8.95], [1.16, 9.92, 8.92], [1.74, 12.36, 9.53], [4.25, 16.88, 9.44], [1.18, 14.93, 9.77], [3.54, 10.54, 9.89], [2.33, 13.75, 9.91], [4.84, 9.63, 9.9], [2.95, 13.92, 11.39], [0.5, 9.44, 11.41], [0.0, 9.41, 12.94], [2.44, 13.8, 12.94], [3.66, 17.14, 13.01], [1.22, 12.75, 13.01], [1.92, 15.24, 13.45], [4.36, 10.85, 13.45], [1.22, 8.95, 13.89], [3.66, 13.34, 13.89], [2.44, 16.68, 13.96], [4.89, 12.29, 13.96], [2.97, 16.6, 15.48], [0.53, 12.21, 15.48], [0.0, 12.13, 17.0], [2.44, 16.52, 17.0], [3.66, 11.08, 17.07], [1.22, 15.47, 17.07], [1.92, 9.18, 17.51], [4.36, 13.57, 17.51], [1.22, 11.66, 17.95], [3.66, 16.06, 17.95], [2.44, 10.61, 18.02], [4.89, 15.0, 18.02], [2.97, 10.53, 19.54], [0.53, 14.93, 19.54], [0.0, 14.85, 21.06], [2.44, 10.46, 21.06], [3.66, 13.8, 21.13], [1.22, 9.4, 21.13], [1.92, 11.89, 21.57], [4.36, 16.28, 21.57], [1.21, 14.38, 22.03], [3.66, 9.99, 22.03], [2.44, 13.33, 22.04], [4.88, 8.94, 22.07], [3.0, 13.24, 23.57], [0.44, 8.81, 23.65], [4.78, 8.8, 25.16], [2.27, 13.32, 24.99], [4.03, 16.47, 25.69], [0.87, 12.51, 24.95], [1.99, 14.83, 25.47], [4.36, 10.29, 25.63], [1.63, 17.38, 26.02], [3.31, 12.64, 26.12], [2.6, 16.05, 26.41], [4.77, 11.81, 26.04], [0.64, 11.79, 27.45], [0.32, 13.65, 48.65], [2.77, 12.19, 48.39], [0.33, 9.81, 47.95], [0.32, 16.3, 47.76], [2.77, 14.88, 46.9], [2.76, 11.83, 45.45], [0.32, 10.35, 44.62], [0.32, 16.75, 44.31], [2.76, 14.39, 44.01], [0.32, 12.92, 43.23], [0.32, 9.91, 41.7], [0.32, 17.23, 40.92], [2.76, 14.87, 40.62], [0.32, 12.51, 40.32], [2.76, 11.04, 39.55], [0.32, 16.81, 38.01], [2.76, 15.34, 37.24], [0.32, 12.98, 36.94], [2.76, 10.62, 36.64], [2.76, 0.37, 35.87], [2.76, 14.92, 34.33], [0.32, 13.45, 33.55], [2.77, 11.01, 33.36], [2.74, 17.46, 32.91], [0.31, 16.08, 32.13], [0.48, 12.71, 30.75], [2.97, 11.21, 30.17], [2.29, 1.7, 27.76], [2.62, 15.54, 29.01], [2.27, 12.8, 28.0], [2.77, 4.86, 48.65], [0.33, 3.41, 48.39], [2.77, 1.03, 47.95], [2.77, 7.51, 47.76], [0.33, 6.1, 46.9], [0.32, 3.05, 45.45], [2.76, 1.57, 44.62], [2.76, 7.97, 44.31], [0.32, 5.61, 44.01], [2.76, 4.14, 43.23], [2.76, 1.13, 41.7], [2.76, 8.44, 40.92], [0.32, 6.08, 40.62], [2.76, 3.72, 40.32], [0.32, 2.25, 39.55], [2.76, 8.03, 38.01], [0.32, 6.56, 37.24], [2.76, 4.2, 36.94], [0.32, 1.84, 36.64], [0.32, 9.15, 35.87], [0.32, 6.14, 34.33], [2.76, 4.67, 33.55], [0.3, 2.23, 33.37], [0.32, 8.69, 32.89], [2.76, 7.3, 32.14], [2.58, 3.94, 30.74], [0.08, 2.47, 30.17], [0.57, 9.47, 28.65], [2.9, 6.64, 28.79], [0.39, 4.83, 28.53]], "relaxed_positions_A": [[2.98, 2.51, 7.35], [4.62, 6.59, 9.4], [2.4, 2.22, 8.74], [3.55, 5.54, 8.95], [1.16, 1.14, 8.92], [1.74, 3.58, 9.53], [4.25, 8.09, 9.44], [1.18, 6.15, 9.77], [3.54, 1.76, 9.89], [2.33, 4.97, 9.91], [4.84, 0.84, 9.9], [2.95, 5.14, 11.39], [0.5, 0.66, 11.41], [0.0, 0.63, 12.94], [2.44, 5.02, 12.94], [3.66, 8.36, 13.01], [1.22, 3.97, 13.01], [1.92, 6.46, 13.45], [4.36, 2.07, 13.45], [1.22, 0.16, 13.89], [3.66, 4.56, 13.89], [2.44, 7.9, 13.96], [4.89, 3.5, 13.96], [2.97, 7.82, 15.48], [0.53, 3.43, 15.48], [0.0, 3.35, 17.0], [2.44, 7.74, 17.0], [3.66, 2.3, 17.07], [1.22, 6.69, 17.07], [1.92, 0.39, 17.51], [4.36, 4.78, 17.51], [1.22, 2.88, 17.95], [3.66, 7.27, 17.95], [2.44, 1.83, 18.02], [4.89, 6.22, 18.02], [2.97, 1.75, 19.54], [0.53, 6.14, 19.54], [0.0, 6.06, 21.06], [2.44, 1.67, 21.06], [3.66, 5.01, 21.13], [1.22, 0.62, 21.13], [1.92, 3.11, 21.57], [4.36, 7.5, 21.57], [1.22, 5.61, 22.0], [3.66, 1.21, 22.01], [2.44, 4.56, 22.05], [4.89, 0.16, 22.1], [2.99, 4.54, 23.56], [0.5, 0.08, 23.64], [0.23, -0.01, 25.23], [2.19, 4.41, 24.95], [3.55, 7.81, 25.34], [0.84, 3.56, 24.61], [1.81, 5.87, 25.52], [4.58, 1.43, 25.81], [1.12, 8.33, 26.2], [3.25, 3.6, 25.9], [2.36, 7.21, 26.3], [4.79, 3.06, 25.85], [0.72, 3.5, 27.14], [2.98, 11.3, 7.35], [4.62, 15.37, 9.4], [2.4, 11.0, 8.74], [3.55, 14.32, 8.95], [1.16, 9.92, 8.92], [1.74, 12.36, 9.53], [4.25, 16.88, 9.44], [1.18, 14.93, 9.77], [3.54, 10.54, 9.89], [2.33, 13.75, 9.91], [4.84, 9.63, 9.9], [2.95, 13.92, 11.39], [0.5, 9.44, 11.41], [0.0, 9.41, 12.94], [2.44, 13.8, 12.94], [3.66, 17.14, 13.01], [1.22, 12.75, 13.01], [1.92, 15.24, 13.45], [4.36, 10.85, 13.45], [1.22, 8.95, 13.89], [3.66, 13.34, 13.89], [2.44, 16.68, 13.96], [4.89, 12.29, 13.96], [2.97, 16.6, 15.48], [0.53, 12.21, 15.48], [0.0, 12.13, 17.0], [2.44, 16.52, 17.0], [3.66, 11.08, 17.07], [1.22, 15.47, 17.07], [1.92, 9.18, 17.51], [4.36, 13.57, 17.51], [1.22, 11.66, 17.95], [3.66, 16.06, 17.95], [2.44, 10.61, 18.02], [4.89, 15.0, 18.02], [2.97, 10.53, 19.54], [0.53, 14.93, 19.54], [0.0, 14.85, 21.06], [2.44, 10.46, 21.06], [3.66, 13.8, 21.13], [1.22, 9.4, 21.13], [1.92, 11.89, 21.57], [4.36, 16.28, 21.57], [1.22, 14.38, 22.01], [3.67, 9.99, 22.01], [2.44, 13.33, 22.06], [4.88, 8.93, 22.09], [2.99, 13.24, 23.58], [0.47, 8.82, 23.64], [4.82, 8.8, 25.17], [2.28, 13.3, 25.01], [4.03, 16.43, 25.59], [0.87, 12.49, 24.93], [2.0, 14.8, 25.5], [4.39, 10.29, 25.64], [1.64, 17.33, 26.02], [3.31, 12.61, 26.12], [2.65, 16.02, 26.42], [4.79, 11.81, 26.06], [0.67, 11.83, 27.45], [0.25, 13.65, 48.68], [2.7, 12.19, 48.43], [0.25, 9.81, 47.98], [0.25, 16.3, 47.79], [2.7, 14.88, 46.94], [2.69, 11.83, 45.48], [0.25, 10.35, 44.65], [0.25, 16.75, 44.34], [2.69, 14.39, 44.04], [0.25, 12.92, 43.27], [0.25, 9.91, 41.73], [0.25, 17.23, 40.95], [2.69, 14.87, 40.66], [0.25, 12.51, 40.36], [2.69, 11.04, 39.58], [0.25, 16.81, 38.04], [2.69, 15.34, 37.27], [0.25, 12.98, 36.97], [2.69, 10.62, 36.67], [2.69, 0.37, 35.9], [2.69, 14.92, 34.36], [0.25, 13.45, 33.59], [2.7, 11.06, 33.39], [2.68, 17.46, 32.92], [0.24, 16.09, 32.08], [0.38, 12.81, 30.75], [2.91, 11.22, 30.19], [2.3, 1.58, 27.88], [2.77, 15.62, 29.01], [2.27, 12.88, 28.06], [2.7, 4.86, 48.68], [0.25, 3.41, 48.43], [2.7, 1.03, 47.98], [2.7, 7.51, 47.79], [0.26, 6.1, 46.94], [0.25, 3.05, 45.48], [2.69, 1.57, 44.65], [2.69, 7.97, 44.34], [0.25, 5.61, 44.04], [2.69, 4.14, 43.27], [2.69, 1.13, 41.73], [2.69, 8.45, 40.95], [0.25, 6.08, 40.66], [2.69, 3.72, 40.36], [0.25, 2.26, 39.58], [2.69, 8.03, 38.04], [0.25, 6.56, 37.27], [2.69, 4.2, 36.97], [0.25, 1.84, 36.67], [0.25, 9.15, 35.9], [0.25, 6.14, 34.36], [2.69, 4.67, 33.59], [0.22, 2.19, 33.42], [0.25, 8.7, 32.89], [2.69, 7.3, 32.32], [2.53, 3.77, 30.87], [0.02, 2.38, 30.17], [0.53, 9.53, 28.71], [2.94, 6.68, 28.81], [0.4, 4.8, 28.57]], "largest_force_eV_per_A": 0.028}, "notes_on_the_results": {"warnings": ["Alone, the slab of SiO₂ has states deep in its gap, as a face that isn't fully reconstructed does. Its bare levels, the dipole and the work may therefore be far from a real surface's, and so may the line-up where the crystals hardly bond.", "The joined cell has rearranged, moving an atom of Bi in SrMg₂Bi₂ by 2.4 Å, and another search could end elsewhere.", "The crystals have begun to react or mix, and the values include that. These atoms have lost at least half of their shortest bonds to their own crystal, and are bonded to the other: 1 Bi of SrMg₂Bi₂ (from Mg to Si).", "Alone, the slab of SiO₂ has rearranged, moving an atom of Si by 2.1 Å. Its bare levels are that slab's, and the work is measured against it.", "The comparison with measurements had each search's own bare slabs and joined cell, so it doesn't test a work that is found this way.", "The comparison with measurements had no search of the whole zone, and took every spin–orbit shift from r²SCAN, so it doesn't test how the edges of SrMg₂Bi₂ are found here."]}, "run_times": ["structure search with the learned potential PET-MAD and D3 (180 atoms): 593 s on 16 vCPUs (AMD EPYC).", "r²SCAN+rVV10 potentials and edges of a bulk crystal in our DFT code, 2 runs (5 to 6 atoms): 5 to 6 s each on 16 vCPUs (AMD EPYC).", "HSE06 band edges of a bulk crystal in our DFT code, 2 runs (5 to 6 atoms): 8 to 10 s each on 16 vCPUs (AMD EPYC).", "r²SCAN+rVV10 relaxation of a slab in our DFT code, 5 runs (60 to 180 atoms): 93 to 1,245 s each on 16 vCPUs (AMD EPYC).", "r²SCAN+rVV10 single point of a slab in our DFT code, 5 runs (60 to 180 atoms): 38 to 225 s each on 16 vCPUs (AMD EPYC).", "r²SCAN+rVV10 single point of the table's slab in our DFT code (120 atoms): 68 s on 16 vCPUs (Intel Xeon).", "r²SCAN+rVV10 single point of a slab in our DFT code, 2 runs (180 atoms): 136 to 305 s each on 16 vCPUs (AMD EPYC, Intel Xeon).", "r²SCAN+rVV10 single point of a slab in our DFT code, 2 runs (60 to 120 atoms): 90 to 111 s each on 8 vCPUs (AMD EPYC, Intel Xeon).", "potentials and band edges of a bulk crystal in our DFT code, in r²SCAN+rVV10, 2 runs (5 to 6 atoms): 6 to 9 s each on 16 vCPUs (AMD EPYC).", "search of a film's placings with the learned potential PET-MAD and D3 (180 atoms): 127 s on 16 vCPUs (AMD EPYC).", "r²SCAN+rVV10 relaxation of a slab in our DFT code (180 atoms): 419 s on 32 vCPUs (Intel Xeon).", "HSE06 band edges of SiO₂, at listed points and over the zone, in our DFT code (6 atoms): 9 s on 16 vCPUs (AMD EPYC).", "HSE06 band edges of SrMg₂Bi₂, at listed points and over the zone, in our DFT code (5 atoms): 22 s on 16 vCPUs (Intel Xeon).", "HSE06 band edges of SrMg₂Bi₂ over the zone, without and with spin–orbit coupling, each started from r²SCAN, in our DFT code (5 atoms): 219 s on 16 vCPUs (Intel Xeon)."]}